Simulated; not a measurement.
{"material": "C2/m Ni₃Sn₄(100) on R-3c AlF₃(10-11)", "family": "metals on semiconductors and insulators", "design": {"substrate": "AlF3", "film": "Ni3Sn4", "fit": 1}, "method": "One abrupt interface between two stoichiometric slabs in vacuum, at 0 K, with the film strained to the substrate. Indices are on the axes of each space group's standard setting. Each crystal was relaxed beforehand in r²SCAN+rVV10 in VASP. The learned potential PET-MAD ranked its faces and endings, and with D3 chose the arrangement, and but for magnetic metals and some other magnets set the film's thinning and inner displacements and each slab's far face, which DFT holds as they are. r²SCAN+rVV10 in our DFT code (PAW, 480 eV, dipole correction) relaxed up to 6 Å on each side of the interface, and the same atoms of each slab alone, for up to three pairs of endings. The values are those of the pair with the highest work of separation less the cost of its two cuts, which is the potential's less what the bare slabs gain in DFT. That pair's bare film is then compared, by its shape, with a table, made once beforehand, of the substrates that this library's calculations relaxed for the same cut of its face. Here the most like of them lies clearly above the lowest in a cell that tiles this one, of those with no more paired anions. So the film is also started from that lowest slab, strained to fit, and relaxed and run in the same way as the search's. It ends 0.42 J/m² lower, so the work of separation, the film's bare levels and the dipole are that film's. Band edges are those of the unstrained bulk crystals in HSE06, plus any spin–orbit shift, lined up by the atoms' potentials in each slab's middle, and followed to the interface along any field there.", "check_against_measurements": {"summary": "The barriers were compared with published measurements on 249 pairs, whatever face was measured and with a pair's two barriers related by its measured gap, and were 0.45 eV off for electrons and 0.53 for holes (root mean square), with the largest misses on wide gaps. Their differences between two substrates under one metal beat predicting none, though for electrons only narrowly without the gaps of over 5 eV, but those between two metals on one substrate didn't: they were 0.44 eV off against 0.38, though 70% of those measured at 0.2 eV or more had the right sign. The works were compared with those of 62 pairs, mostly from liquid drops on ceramics or glass and then raised by 28% (the median by which the solid metals' calculated surface energies exceed their liquids' measured surface tensions), and were 0.76 J/m² too high on average, most of all on nitrides, SiC and diamond, and their differences were worse than predicting none (1.04 against 0.54 J/m²). The dipole is unchecked. Where two metals' barriers were calculated to differ by 0.65 eV or more, the measured difference was typically a third of that, so a ranking of metals is the calculation's, and may not hold in real contacts. The 25 electron barriers that were calculated at 0.6 eV or less, with 1.5 eV or more for holes, were 0.5 eV too low on average. About a fifth of the library was added after this comparison: most of its magnets, ordered alloys and semimetals, every crystal of over 24 atoms, and those with Pr, Nd or a noble gas. Eleven electron barriers with those metals, seven of them Cr's, were then 0.77 eV off, or 0.43 without Cr on BN, which was 2.2 eV too low. Three more were stopped unfinished.", "properties": {"electron barrier": {"bar": "missed, with an error in a change of substrate of 0.63 eV, against a bar of 0.40 and 1.31 for predicting no change", "least_change_taken_as_resolved": "0.65 eV"}, "hole barrier": {"bar": "missed, with an error in a change of substrate of 0.80 eV, against a bar of 0.40 and 1.71 for predicting no change", "least_change_taken_as_resolved": "0.8 eV"}}, "failed": {"a barrier's change between two metals on one substrate": "an error of 0.44 eV, against a bar of 0.40 and 0.38 for predicting no change", "work of separation": "an error in a change of 1.04 J/m², against a bar of 0.45 and 0.54 for predicting no change"}}, "known_limit": "Against measurements of liquid metals on crystals with a gap, this method's works of separation did worse than predicting no change. They are those of ideal, clean faces, and can be many times the measured ones, above all on diamond, SiC and nitrides. Our DFT code often warns that a k-mesh, which is shifted off Γ, lacks the crystal's symmetry. For 107 bulk crystals with that warning, the HSE06 gaps were within 0.1 eV of VASP's. Its effect on the slabs is untested.", "warnings": ["Nothing tests how far the two crystals would react in time, or whether this interface could be grown. Other faces, endings or oxygen contents can give very different values."], "caution": "Some of these results are doubtful; see the notes after them.", "substrate": {"formula": "AlF3", "space_group": "R-3c", "lattice_lengths_A": [4.795, 4.795, 12.48], "face": "(10-11)", "cells_in_the_ending": 2, "outer_planes_before_relaxing": "F, F₂ at 0.4 Å, Al₂ at 1.0 Å, F₂ at 1.6 Å", "on_the_relaxed_bare_face": "each element's outermost atom lies at a depth of 0.0 Å for F and 1.5 Å for Al", "hse06_gap_eV": 10.75, "r2scan_rvv10_gap_without_spin_orbit_coupling_eV": 9.22, "spin_orbit_coupling_included": false, "bare_ionisation_energy_eV": 14.03, "bare_electron_affinity_eV": 3.29}, "film": {"formula": "Ni3Sn4", "space_group": "C2/m", "lattice_lengths_A": [12.135, 4.041, 5.201], "face": "(100)", "cells_in_the_ending": 1, "outer_planes_before_relaxing": "Ni, Sn at 0.8 Å, Sn at 2.0 Å, Ni at 2.5 Å", "on_the_relaxed_bare_face": "each element's outermost atom lies at a depth of 0.0 Å for Ni and 0.4 Å for Sn", "note": "The lattice lengths are the unstrained crystal's, and the bare levels the strained film's.", "bare_work_function_eV": 4.36}, "fit": "2 cells of Ni₃Sn₄(100) on 2 of AlF₃(10-11), with [001] along [01-1-1], in 42.0 Å² and 108 atoms; the film is strained by +4.8% and −4.6% in the plane and +0.3% along its normal", "values": {"electron_barrier_eV": null, "hole_barrier_eV": null, "work_of_separation_J_per_m2": null, "shortest_distance_across_A": 1.95, "interface_dipole_eV": null}, "standard_errors": {}, "definitions": {"electron_barrier_eV": "The substrate's conduction edge less the Fermi level.", "hole_barrier_eV": "The Fermi level less the substrate's valence edge.", "work_of_separation_J_per_m2": "The energy to part the interface into two relaxed slabs, with the film still strained.", "shortest_distance_across_A": "The shortest distance between an atom of the substrate and one of the film.", "interface_dipole_eV": "How far joining raises the film's levels against the substrate's, from where a common vacuum level puts them."}, "search": ["AlF₃(10-11) is made neutral by a partly filled outer plane, and ends, before relaxing and in 2 cells of its face, in F, F₂ at 0.4 Å, Al₂ at 1.0 Å, F₂ at 1.6 Å", "Ni₃Sn₄ ends, before relaxing and in one cell of its face, in Ni, Sn at 0.8 Å, Sn at 2.0 Å, Ni at 2.5 Å"], "other_endings": ["with Ni₃Sn₄ ending in Sn, Ni at 0.5 Å, Ni at 1.3 Å, Sn at 1.8 Å, the search's own cells rank 0.18 J/m² behind in the same DFT, and that pair was taken no further", "with Ni₃Sn₄ ending in Sn, Ni at 0.8 Å, Sn at 1.7 Å, Sn at 2.9 Å, the search's own cells rank 0.21 J/m² behind in the same DFT, and that pair was taken no further"], "bonding": "shortest distance across 1.95 Å (Ni–F, the film's atom first); contacts within 1.17 times their covalent radii and 0.7 Å of both atoms' shortest: Ni–F 4.8 per nm² at 1.95–2.03 Å, Sn–Al 2.4 per nm² at 2.80 Å", "structure": {"cell_A": [[-2.398, 4.384, 0.0], [-7.193, -4.384, 0.0], [0.0, 0.0, 46.08]], "symbols": "F F F Al Al F F F F F F Al Al F F F F F F Al Al F F F F F F Al Al F F F F F F Al Al F F F F F F Al Al F F F F F F Al Al F F F F F F Al Al F F F F F F Al Al F F F F F F Al Al F F F Sn Sn Ni Ni Sn Sn Ni Sn Sn Ni Ni Sn Sn Ni Sn Sn Ni Ni Sn Sn Ni Sn Sn Ni Ni Sn Sn Ni", "substrate_atoms": 80, "positions_from_the_learned_potential_A": [[-0.26, 0.2, 7.09], [-2.26, 1.26, 8.37], [-4.74, 0.97, 7.18], [-0.45, 0.78, 8.6], [-4.09, 0.77, 8.66], [-8.36, 0.07, 9.19], [-3.38, -0.69, 9.22], [-7.07, -2.06, 9.18], [-4.14, 2.03, 9.82], [-1.02, -0.01, 10.09], [-5.74, 0.1, 9.62], [-2.39, -0.95, 10.72], [-7.22, -0.69, 10.35], [-3.78, -1.84, 11.24], [-8.62, -1.73, 11.14], [-7.65, 0.57, 11.54], [-2.92, 0.54, 11.58], [-6.19, -1.5, 11.69], [-3.84, 2.89, 12.09], [-4.83, -2.39, 12.55], [-2.37, 1.99, 12.55], [-5.75, 1.09, 13.14], [-0.96, 1.09, 13.14], [-4.31, -0.97, 13.54], [-1.91, 3.41, 13.54], [-5.75, -3.03, 13.94], [-3.35, 1.35, 13.94], [-7.19, -3.93, 14.52], [-4.8, 0.45, 14.52], [-1.44, -0.45, 15.11], [-6.24, -0.45, 15.11], [-5.28, 1.87, 15.51], [-7.68, -2.51, 15.51], [-3.84, -0.19, 15.91], [-8.63, -0.19, 15.91], [-2.4, -1.09, 16.49], [-7.19, -1.09, 16.49], [-3.35, 2.4, 17.08], [-5.75, -1.99, 17.08], [-1.91, 0.34, 17.48], [-6.71, 0.34, 17.48], [-3.35, -1.72, 17.88], [-8.15, -1.72, 17.88], [-4.8, -2.62, 18.47], [-2.4, 1.76, 18.47], [-6.24, -3.52, 19.05], [-3.84, 0.86, 19.05], [-2.88, 3.19, 19.45], [-5.28, -1.2, 19.45], [-1.44, 1.13, 19.85], [-6.24, 1.13, 19.85], [-7.19, -4.16, 20.44], [-4.8, 0.23, 20.44], [-8.15, -0.68, 21.02], [-3.35, -0.68, 21.02], [-6.71, -2.74, 21.42], [-4.31, 1.65, 21.42], [-0.95, -0.4, 21.85], [-5.74, -0.4, 21.84], [-2.4, -1.31, 22.39], [-7.19, -1.32, 22.39], [-3.85, -2.21, 23.0], [-1.46, 2.19, 22.98], [-7.69, 0.1, 23.4], [-2.93, 0.11, 23.4], [-6.24, -1.94, 23.82], [-3.85, 2.46, 23.82], [-4.81, -2.87, 24.36], [-2.42, 1.53, 24.34], [-5.69, 0.68, 24.94], [-0.95, 0.64, 24.86], [-4.22, -1.53, 25.45], [-1.82, 2.89, 25.41], [-8.14, 0.82, 25.74], [-3.35, 0.85, 25.78], [-0.08, -0.05, 26.2], [-4.81, -0.09, 26.25], [-3.85, 3.36, 26.73], [-6.28, -0.9, 26.73], [-7.39, -3.41, 27.57], [-4.91, 1.01, 38.99], [-5.37, -2.59, 38.05], [-6.54, -0.42, 37.31], [-5.45, 1.92, 36.53], [-4.21, -0.26, 36.1], [-7.1, 0.61, 34.95], [-3.55, -1.56, 34.06], [-2.42, 0.68, 33.2], [-5.3, 1.46, 32.07], [-4.04, -0.71, 31.53], [-2.97, 1.64, 30.78], [-5.3, -2.74, 30.09], [-4.5, 0.27, 29.13], [-6.87, 0.07, 28.37], [-8.5, -1.18, 38.99], [-1.77, -0.4, 38.05], [-2.94, 1.78, 37.31], [-9.05, -0.27, 36.53], [-7.81, -2.45, 36.1], [-3.5, 2.8, 34.95], [-7.15, -3.75, 34.06], [-6.01, -1.54, 33.19], [-8.82, -0.68, 32.08], [-7.62, -2.88, 31.47], [-6.51, -0.57, 30.8], [-1.73, -0.53, 30.27], [-8.31, -1.81, 29.16], [-3.5, 2.42, 28.4]], "relaxed_positions_A": [[-0.26, 0.2, 7.09], [-2.26, 1.26, 8.37], [-4.74, 0.97, 7.18], [-0.45, 0.78, 8.6], [-4.09, 0.77, 8.66], [-8.36, 0.07, 9.19], [-3.38, -0.69, 9.22], [-7.07, -2.06, 9.18], [-4.14, 2.03, 9.82], [-1.02, -0.01, 10.09], [-5.74, 0.1, 9.62], [-2.39, -0.95, 10.72], [-7.22, -0.69, 10.35], [-3.78, -1.84, 11.24], [-8.62, -1.73, 11.14], [-7.65, 0.57, 11.54], [-2.92, 0.54, 11.58], [-6.19, -1.5, 11.69], [-3.84, 2.89, 12.09], [-4.83, -2.39, 12.55], [-2.37, 1.99, 12.55], [-5.75, 1.09, 13.14], [-0.96, 1.09, 13.14], [-4.31, -0.97, 13.54], [-1.91, 3.41, 13.54], [-5.75, -3.03, 13.94], [-3.35, 1.35, 13.94], [-7.19, -3.93, 14.52], [-4.8, 0.45, 14.52], [-1.44, -0.45, 15.11], [-6.24, -0.45, 15.11], [-5.28, 1.87, 15.51], [-7.68, -2.51, 15.51], [-3.84, -0.19, 15.91], [-8.63, -0.19, 15.91], [-2.4, -1.09, 16.49], [-7.19, -1.09, 16.49], [-3.35, 2.4, 17.08], [-5.75, -1.99, 17.08], [-1.91, 0.34, 17.48], [-6.71, 0.34, 17.48], [-3.35, -1.72, 17.88], [-8.15, -1.72, 17.88], [-4.8, -2.62, 18.47], [-2.4, 1.76, 18.47], [-6.24, -3.52, 19.05], [-3.84, 0.86, 19.05], [-2.88, 3.19, 19.45], [-5.28, -1.2, 19.45], [-1.44, 1.13, 19.85], [-6.24, 1.13, 19.85], [-7.19, -4.16, 20.44], [-4.8, 0.23, 20.44], [-8.15, -0.68, 21.02], [-3.35, -0.68, 21.02], [-6.71, -2.74, 21.42], [-4.31, 1.65, 21.42], [-0.96, -0.41, 21.82], [-5.75, -0.41, 21.82], [-2.4, -1.31, 22.41], [-7.19, -1.32, 22.41], [-3.84, -2.21, 23.01], [-1.46, 2.19, 22.98], [-7.65, 0.11, 23.39], [-2.91, 0.12, 23.38], [-6.21, -1.95, 23.8], [-3.83, 2.46, 23.81], [-4.78, -2.87, 24.4], [-2.41, 1.53, 24.37], [-5.67, 0.71, 24.98], [-0.93, 0.64, 24.86], [-4.25, -1.49, 25.43], [-1.82, 2.9, 25.39], [-8.16, 0.82, 25.74], [-3.34, 0.85, 25.77], [-0.09, -0.06, 26.23], [-4.8, -0.08, 26.34], [-3.87, 3.35, 26.69], [-6.31, -0.84, 26.75], [-7.44, -3.37, 27.54], [-5.0, 1.08, 39.0], [-5.46, -2.52, 38.07], [-6.63, -0.34, 37.32], [-5.54, 1.99, 36.54], [-4.31, -0.18, 36.11], [-7.19, 0.68, 34.96], [-3.65, -1.49, 34.07], [-2.53, 0.77, 33.21], [-5.41, 1.54, 32.08], [-4.15, -0.62, 31.54], [-3.07, 1.7, 30.77], [-5.4, -2.65, 30.09], [-4.58, 0.26, 29.11], [-6.99, 0.15, 28.39], [-8.6, -1.11, 39.0], [-1.86, -0.33, 38.07], [-3.03, 1.85, 37.32], [-9.14, -0.2, 36.54], [-7.9, -2.38, 36.11], [-3.59, 2.87, 34.96], [-7.24, -3.68, 34.07], [-6.12, -1.45, 33.21], [-8.93, -0.62, 32.08], [-7.72, -2.82, 31.48], [-6.62, -0.5, 30.8], [-1.84, -0.48, 30.29], [-8.39, -1.78, 29.15], [-3.61, 2.45, 28.41]], "largest_force_eV_per_A": 0.072}, "notes_on_the_results": {"warnings": ["AlF₃'s bare levels, and so the dipole, are those of its partly filled plane, and may be far from a real surface's. So may the line-up, where the crystals hardly bond.", "Alone, the slab of AlF₃ has rearranged, moving an atom of F by 1.6 Å. Its bare levels are that slab's, and the work is measured against it.", "Alone, the slab of Ni₃Sn₄ has rearranged, moving an atom of Ni by 2.5 Å. Its bare levels are that slab's, and the work is measured against it.", "The joined cell is the search's own, and wasn't started again from the lower bare film, so it may not be the lowest. A lower one would have a higher work, and could have another line-up and dipole.", "The comparison with measurements had each search's own bare slabs and joined cell, so it doesn't test a work that is found this way."], "why_null": "Values of electron_barrier_eV, hole_barrier_eV, work_of_separation_J_per_m2 and interface_dipole_eV that aren't known to be sound are left out."}, "run_times": ["structure search with the learned potential PET-MAD and D3 (108 atoms): 851 s on 16 vCPUs (AMD EPYC).", "r²SCAN+rVV10 potentials and edges of a bulk crystal in our DFT code (8 atoms): 9 s on 16 vCPUs (AMD EPYC).", "HSE06 band edges of a bulk crystal in our DFT code (8 atoms): 10 s on 16 vCPUs (Intel Xeon).", "r²SCAN+rVV10 relaxation of a slab in our DFT code, 7 runs (28 to 108 atoms): 49 to 678 s each on 16 vCPUs (AMD EPYC, Intel Xeon).", "r²SCAN+rVV10 single point of a slab in our DFT code, 7 runs (28 to 108 atoms): 22 to 190 s each on 16 vCPUs (AMD EPYC, Intel Xeon).", "r²SCAN+rVV10 relaxation of the film that starts from the table's slab in our DFT code (28 atoms): 111 s on 16 vCPUs (Intel Xeon).", "r²SCAN+rVV10 single point of the film that starts from the table's slab in our DFT code (28 atoms): 45 s on 16 vCPUs (Intel Xeon).", "HSE06 band edges of AlF₃, at listed points and over the zone, in our DFT code (8 atoms): 11 s on 16 vCPUs (AMD EPYC)."]}